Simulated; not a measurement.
{"property": "cleavage with guests", "host": "TiN", "host_structure": "rock-salt", "plane": "(1 0 0)", "guest": "W on Ti sites", "coverage": "2.79 per nm², which is 1 in 4 of the plane's own cells", "series": ["The cleavage of rock-salt TiN on (1 0 0), with guests on Ti sites, 1 in 4 cells", "The cleavage of rock-salt TiN on (1 0 0), with W on Ti sites"], "definition": "The guests lie in an ordered sheet at the cut. The work of separation is the energy to part the crystal at a cut, per unit area, and so is the sum of the two new faces' energies. The rigid one moves the two sides apart with no atom relaxed, and the traction is its slope with the opening. The relaxed work's change for each guest is the guest's energy on the new face less that in the crystal, which is the segregation energy in Rice and Wang's theory of embrittlement. A negative one weakens the crystal. The number of guests is fixed, as in a fast fracture, and every cell is neutral. The relaxed work takes them from their lowest form in the crystal to their lowest on a face, and the rigid one parts the crystal as it has relaxed around them. The rigid values are those of one cut. The cut one layer further along, or one that leaves the guests on the other half, can be weaker. Other defects of the same atoms in the crystal, such as an interstitial guest beside a vacancy, weren't searched, and may be lower. The z axis is the plane's normal, so a slab's upper face is (1 0 0).", "method": "r²SCAN in VASP 6.6.1 (a patched build), on 48 sites that are 12.7 Å thick, in a cell of 5.98 × 5.98 Å, with about 12.5 Å of vacuum once they're apart. The learned potential PET-MAD ranked the plane's cuts, of which r²SCAN's lowest was taken, and searched the clean faces for a reconstruction in this cell. It then relaxed the guest from the faces' outermost Ti sites, and from each sort of Ti site in the crystal, in 22 relaxations. r²SCAN relaxed the lowest forms, and every value and structure here is DFT's. In the crystal the plane's lattice and the cell's lean were held, and its height relaxed on the coarser mesh, so the traction at no opening isn't quite zero. Moments were tried with the guest in the crystal and on a face. In the guest's relaxations, the host's own atoms were given moments only on a face whose clean form has some. Proposed forms in which a layer peels off were left out, since in a metastable crystal they begin another phase. So were clean faces on which the search's heat or hard shakes had put an atom on another element's site, or sunk one metal below another, which takes diffusion. The slab's middle, with 16 of its atoms, was held as in the crystal. The rest was relaxed on 16 k-points, and the energy is on 49 k-points, with Methfessel–Paxton smearing of 0.2 eV and, where its faces differ, a dipole correction. A relaxation had that only if the slab has a gap and its two vacuum levels differ by over 1 eV. The closed cell has the same points in the plane, and its cut was opened by lengthening its third vector, with fewer points along that as it opens, which can move the curve's tail by up to 3% of the work. All values are from plane waves to 600 eV and the PAW datasets Ti_sv_GW, N_GW_new and W_sv_GW. Stresses were corrected for the basis's Pulay stress. Moments, parallel on each face, were tried on any d elements among the atoms that lose bonds, and then also on any C or N that loses about three or more. A magnetic state is given if it's over 4 meV lower, so where moments are just setting in, a traction can be too high by a few per cent of the peak. PBEsol, RPBE and r²SCAN+rVV10 repeated the key energies, and the traction at r²SCAN's peak, as single points on its structures, strained to their own lattices, but for r²SCAN+rVV10, which is on r²SCAN's. The other functionals had the starting moments of r²SCAN's magnetic states, and tried no others. Bader's charges are from critic2. Neighbours are listed out to 2.58 Å, or to 1.22 times the nearest one's distance if that is more, and gaps are those on the k-mesh. There is no spin–orbit coupling, zero-point motion or temperature.", "known_errors": "Values of this sort haven't been checked against measurements. In a few tests, a finer k-mesh, a thicker slab or single points in a second code, our DFT code, moved a guest's change in the relaxed work by about 0.01 eV, or under 1% of its cell's work. A harder search of 9 random cases moved none by over 0.01 eV. Those forms are included, but a face, or a guest on a site, may have a lower one too. The changes in the rigid work and the traction depend far more on the guest's form, and on how it lies to the cut: with N in AlN, two equally low forms give the first as 0.0 and −1.0 eV. ", "doubts": ["Some of these results are doubtful; see the notes after them."], "change_in_the_relaxed_work_eV_per_guest": {"r2SCAN": -0.15, "PBEsol": -0.15, "RPBE": -0.17, "r2SCAN+rVV10": -0.12}, "agreement_on_that_change": "The methods agree on the sign. They span 0.05 eV, or 34% of their mean size.", "change_in_the_relaxed_work_percent": {"r2SCAN": -2.2, "PBEsol": -2.3, "RPBE": -3.6, "r2SCAN+rVV10": -1.5}, "change_in_the_rigid_work_eV_per_guest": {"r2SCAN": 0.13, "PBEsol": 0.2, "RPBE": 0.17, "r2SCAN+rVV10": 0.17}, "change_in_the_peak_traction_percent": {"r2SCAN": 5.7, "PBEsol": 6.0, "RPBE": 6.8, "r2SCAN+rVV10": 5.5}, "agreement_on_the_traction's_change": "The methods agree on the sign. They span 1.3 percentage points, or 22% of their mean size.", "relaxed_work_of_separation_J_per_m2": {"with_guests": {"r2SCAN": 2.89, "PBEsol": 2.91, "RPBE": 1.97, "r2SCAN+rVV10": 3.52}, "clean": {"r2SCAN": 2.96, "PBEsol": 2.98, "RPBE": 2.04, "r2SCAN+rVV10": 3.58}}, "peak_traction_GPa": {"with_guests": {"r2SCAN": 33.8, "PBEsol": 35.6, "RPBE": 28.8, "r2SCAN+rVV10": 35.8}, "clean": {"r2SCAN": 32.0, "PBEsol": 33.5, "RPBE": 26.9, "r2SCAN+rVV10": 34.0}}, "cut": {"bonds_broken_in_the_cell": "8 Ti–N of 2.12 Å", "outermost_atoms": "4 Ti + 4 N on both faces", "gap_between_its_atomic_planes_ang": 2.12}, "perfect_crystal_r2SCAN": {"space_group": "Fm-3m (225)", "conventional_cell_to_which_the_indices_refer": {"a_ang": 4.231}, "atoms": [{"element": "Ti", "neighbours_ang": "6 N at 2.116", "bader_charge_e": 1.83}, {"element": "N", "neighbours_ang": "6 Ti at 2.116", "bader_charge_e": -1.83}]}, "guest_in_the_crystal_r2SCAN": {"distance_from_the_cut's_middle_ang": 1.06, "neighbours_ang": "4 N at 2.148, 2 N at 2.165", "bader_charge_e": 1.7, "expansion_along_the_normal_on_the_coarser_mesh_ang": 0.04, "that_on_the_finer_mesh_estimated_from_its_remaining_stress_ang": 0.01, "starts_on_the_coarser_mesh": [{"start": "one of the search's", "ended": "as the one given"}, {"start": "one of the search's", "energy_eV": 0.0}], "structure": {"cell_ang": [[5.984, 0.0, 0.0], [0.0, 5.984, 0.0], [0.0, 0.0, 12.738]], "atoms_ang": ["Ti 2.998 2.998 1.058", "N -1.496 1.496 1.051", "Ti 4.488 4.488 3.226", "N 0.002 2.990 3.184", "Ti 5.980 5.980 5.307", "N 1.496 4.488 5.307", "Ti 7.480 7.480 7.409", "N 2.990 5.987 7.431", "Ti 8.983 8.983 9.557", "N 4.488 7.480 9.564", "N 6.007 8.954 11.676", "Ti 2.998 5.978 1.058", "N -1.496 4.488 1.103", "Ti 4.488 7.480 3.161", "N 0.002 5.987 3.184", "Ti 5.980 8.980 5.307", "N 1.496 7.480 5.307", "Ti 7.480 10.472 7.453", "N 2.990 8.974 7.431", "Ti 8.983 11.962 9.557", "N 4.488 10.472 9.512", "Ti 10.472 13.464 11.676", "N 6.007 11.991 11.676", "Ti 5.978 2.998 1.058", "N 1.496 1.496 1.073", "Ti 7.480 4.488 3.161", "N 2.990 2.990 3.184", "Ti 8.980 5.980 5.307", "N 4.488 4.488 5.307", "Ti 10.472 7.480 7.453", "N 5.987 5.987 7.431", "Ti 11.962 8.983 9.557", "N 7.480 7.480 9.541", "Ti 13.464 10.472 11.676", "N 8.954 8.954 11.676", "Ti 5.978 5.978 1.058", "N 1.496 4.488 1.051", "Ti 7.480 7.480 3.206", "N 2.990 5.987 3.184", "Ti 8.980 8.980 5.307", "N 4.488 7.480 5.307", "Ti 10.472 10.472 7.389", "N 5.987 8.974 7.431", "Ti 11.962 11.962 9.557", "N 7.480 10.472 9.564", "Ti 13.464 13.464 11.676", "N 8.954 11.991 11.676", "W 10.472 10.472 11.676"]}}, "guest_on_a_face_r2SCAN": {"face": "upper", "height_over_the_host's_outermost_atom_ang": -0.29, "neighbours_ang": "1 N at 1.985, 4 N at 2.139", "bader_charge_e": 1.71, "work_function_eV": {"upper_face": 2.96, "lower_face": 2.75}, "starts_on_the_coarser_mesh": [{"start": "one of the search's", "ended": "as the one given"}], "structure": {"cell_ang": [[5.984, 0.0, 0.0], [0.0, 5.984, 0.0], [0.0, 0.0, 23.1]], "atoms_ang": ["Ti 2.993 2.992 6.381", "N -1.496 1.496 6.213", "Ti 4.489 4.488 8.399", "N 0.000 2.992 8.356", "Ti 5.985 5.984 10.481", "N 1.497 4.488 10.481", "Ti 7.481 7.480 12.597", "N 2.993 5.984 12.597", "Ti 8.983 8.982 14.701", "N 4.489 7.480 14.722", "N 5.986 8.974 16.919", "Ti 2.993 5.984 6.381", "N -1.496 4.488 6.204", "Ti 4.489 7.480 8.392", "N 0.000 5.984 8.356", "Ti 5.985 8.976 10.481", "N 1.497 7.480 10.481", "Ti 7.481 10.472 12.597", "N 2.993 8.976 12.597", "Ti 8.983 11.962 14.701", "N 4.489 10.472 14.640", "Ti 10.473 13.464 16.704", "N 5.986 11.970 16.919", "Ti 5.984 2.992 6.381", "N 1.497 1.496 6.208", "Ti 7.481 4.488 8.392", "N 2.993 2.992 8.356", "Ti 8.977 5.984 10.481", "N 4.489 4.488 10.481", "Ti 10.473 7.480 12.597", "N 5.985 5.984 12.597", "Ti 11.962 8.982 14.701", "N 7.481 7.480 14.724", "Ti 13.465 10.472 16.704", "N 8.975 8.974 16.919", "Ti 5.984 5.984 6.381", "N 1.497 4.488 6.213", "Ti 7.481 7.480 8.407", "N 2.993 5.984 8.356", "Ti 8.977 8.976 10.481", "N 4.489 7.480 10.481", "Ti 10.473 10.472 12.597", "N 5.985 8.976 12.597", "Ti 11.962 11.962 14.701", "N 7.481 10.472 14.722", "Ti 13.465 13.464 16.712", "N 8.975 11.970 16.919", "W 10.473 10.472 16.625"]}}, "clean_slab_r2SCAN": {"work_function_eV": 2.76, "largest_move_from_the_crystal's_sites_ang": 0.13}, "rigid_opening_with_guests_r2SCAN": {"columns": ["opening_ang", "energy_J_per_m2", "traction_GPa", "largest_moment_muB"], "rows": ["0 | 0.0 | 0.43 | –", "0.25 | 0.504 | 31.5 | –", "0.37 | 0.902 | 33.8 | –", "0.45 | 1.173 | 33.4 | –", "0.65 | 1.797 | 28.3 | –", "0.9 | 2.387 | 19.2 | –", "1.4 | 3.01 | 7.33 | –", "2.2 | 3.366 | 2.64 | 0.37", "apart | 3.702 | – | 0.6"]}, "rigid_opening_clean_r2SCAN": {"columns": ["opening_ang", "energy_J_per_m2", "traction_GPa"], "rows": ["0 | 0.0 | -0.44", "0.25 | 0.461 | 29.4", "0.38 | 0.867 | 32.0", "0.45 | 1.091 | 31.7", "0.65 | 1.693 | 27.5", "0.9 | 2.293 | 19.7", "1.4 | 2.967 | 8.1", "2.2 | 3.341 | 2.48", "apart | 3.642 | –"]}, "notes_on_the_results": {"doubts": ["From either of two starts, a single point for PBEsol's value kept under half the moments of the state that it repeats, so it may be another magnetic state's."]}, "run_times": ["r²SCAN relaxation of the crystal, in VASP (2 atoms): 165 s on 16 vCPUs (AMD EPYC).", "a search of cuts and their faces on the learned potential PET-MAD (12 atoms): 107 s on 16 vCPUs (AMD EPYC).", "r²SCAN relaxation of a slab, in VASP (12 atoms): 545 s on 16 vCPUs (AMD EPYC).", "r²SCAN trial of moments, in VASP (12 atoms): 229 s on 16 vCPUs (AMD EPYC).", "r²SCAN relaxation of a slab, from a shake, in VASP (12 atoms): 554 s on 16 vCPUs (AMD EPYC).", "a search of faces in a wider cell on the learned potential PET-MAD (48 atoms): 321 s on 16 vCPUs (Intel Xeon).", "r²SCAN relaxation of a slab, in VASP, 2 runs (48 atoms): 872 to 2,078 s each on 32 vCPUs (AMD EPYC, Intel Xeon).", "r²SCAN trial of moments, in VASP, 4 runs (48 atoms): 2,186 to 3,410 s each on 32 vCPUs (AMD EPYC, Intel Xeon).", "r²SCAN relaxation of a slab, from a shake, in VASP (48 atoms): 5,704 s on 32 vCPUs (AMD EPYC).", "a search of a guest's sites on the learned potential PET-MAD (48 atoms): 118 s on 16 vCPUs (AMD EPYC).", "r²SCAN single point of the closed cell, in VASP, 3 runs (48 atoms): 550 to 1,748 s each on 32 vCPUs (AMD EPYC, Intel Xeon).", "r²SCAN single point of a slab, in VASP, 4 runs (48 atoms): 1,246 to 4,264 s each on 32 vCPUs (AMD EPYC, Intel Xeon).", "r²SCAN single point of a partly opened cut, in VASP, 14 runs (48 atoms): 1,001 to 6,701 s each on 32 vCPUs (AMD EPYC, Intel Xeon).", "PBEsol relaxation of the crystal, in VASP (2 atoms): 27 s on 16 vCPUs (AMD EPYC).", "PBEsol single point of the closed cell, in VASP, 2 runs (48 atoms): 667 to 704 s each on 32 vCPUs (AMD EPYC).", "PBEsol single point of a slab, in VASP, 5 runs (48 atoms): 696 to 3,437 s each on 32 vCPUs (AMD EPYC, Intel Xeon).", "PBEsol single point of a partly opened cut, in VASP, 2 runs (48 atoms): 617 to 1,029 s each on 32 vCPUs (AMD EPYC, Intel Xeon).", "RPBE relaxation of the crystal, in VASP (2 atoms): 20 s on 16 vCPUs (AMD EPYC).", "RPBE single point of the closed cell, in VASP, 2 runs (48 atoms): 699 to 833 s each on 32 vCPUs (AMD EPYC).", "RPBE single point of a slab, in VASP, 5 runs (48 atoms): 942 to 2,972 s each on 32 vCPUs (AMD EPYC, Intel Xeon).", "RPBE single point of a partly opened cut, in VASP, 2 runs (48 atoms): 973 to 990 s each on 32 vCPUs (AMD EPYC).", "r²SCAN+rVV10 single point of the closed cell, in VASP, 2 runs (48 atoms): 923 to 1,693 s each on 32 vCPUs (AMD EPYC).", "r²SCAN+rVV10 single point of a slab, in VASP, 4 runs (48 atoms): 1,050 to 4,381 s each on 32 vCPUs (AMD EPYC, Intel Xeon).", "r²SCAN+rVV10 single point of a partly opened cut, in VASP, 2 runs (48 atoms): 1,557 to 1,867 s each on 32 vCPUs (AMD EPYC, Intel Xeon).", "r²SCAN relaxation of the crystal with its guest, in VASP, 2 runs (48 atoms): 2,720 to 3,541 s each on 32 vCPUs (AMD EPYC, Intel Xeon)."]}